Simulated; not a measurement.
{"formula": "SrPd2Al3", "space_group": "P6/mmm", "property": "Bader charges", "method": {"name": "r²SCAN, with Bader's analysis of the density", "program": "our DFT code", "known_error": "In our tests on over 100 crystals, our DFT code's and VASP's mean charges of an element differed by 0.01 e in the median, and by about 0.3 e at most, in perchlorates, where our DFT code's match a calculation with all the electrons."}, "notes": ["A Bader charge is not an oxidation state: in a salt it's usually smaller, and in an alloy it also counts how the atoms share the space.", "Our own script averages the atoms' charges, and gives any maximum of the density on a bond between two like atoms of a non-metal or metalloid to those atoms.", "Electrons between the atoms, as in an electride, count as an atom's unless the density has a maximum there."], "values": {"mean_charges_e": {"Sr": 1.35, "Pd": -2.19, "Al": 1.01}, "mean_basin_volumes_Å3": {"Sr": 17.8, "Pd": 27.8, "Al": 13.1}}, "structure": {"cell": {"a": 9.581, "c": 4.25}, "sites": [["Sr", "1a", 0, 0, 0], ["Sr", "2d", "1/3", "2/3", 0.5], ["Pd", "6l", 0.1833, 0.3666, 0], ["Al", "3f", 0.5, 0, 0], ["Al", "6k", 0.3033, 0, 0.5]], "relaxed_in": "r²SCAN", "starting_structure": "a guess, made by putting other elements into another crystal's structure, and relaxing or resizing it with learned potentials"}, "ground_state": {"method": "r²SCAN", "program": "our DFT code", "energy_above_hull_meV_per_atom": 3, "magnetic_order": "none"}, "run_times": {"this_property": ["Our DFT code, r²SCAN single point with Bader charges (18 atoms, 324 k-points): 59 s on 4 vCPUs (AMD EPYC)."]}}